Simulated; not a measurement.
{"property": "ideal tensile strength", "host": "CaF2", "host_structure": "fluorite-type", "load": "tension along [1 1 1]", "series": ["Ideal strengths of fluorite-type CaF2", "The ideal strength of fluorite-type crystals in tension along [1 1 1]"], "definition": "The crystal is stretched along [1 1 1], which is z, with its atoms and the other five stresses relaxed. The x axis is along [1 -1 0]. The ideal strength is the first peak of the true stress against the engineering strain, along a path that keeps the cell's periodicity and the symmetry that the load leaves. It is an upper bound for a crystal with no defects, and real ones usually fail far below it.", "method": "r²SCAN, PBEsol and RPBE each relaxed the crystal and followed its own path, in VASP 6.6.1 (a patched build), in a cell of 3 atoms with 512 k-points and Gaussian smearing of 0.07 eV. All values are from plane waves to 600 eV and the PAW datasets Ca_sv_GW and F_GW_new. Stresses were corrected for the basis's Pulay stress. An optimiser of ours relaxed whatever the load's symmetry leaves free, until what was left should change the stress by about 1% or 0.02 GPa, though a point, even the peak, can be some 6% high where the crystal is about to give way. The highest point was then nudged, within that symmetry, and relaxed again more tightly. A fall of under 2% or 0.03 GPa isn't counted as a peak. The peak is the highest calculated point, so its strain can be off by half a step, and its stress can be about 2% low. HSE06 is a single point at r²SCAN's peak, on 125 k-points. Its stress is the slope of its energy along that path, with r²SCAN's change to the finer mesh added, so it only estimates its own peak. The runs had no spin. r²SCAN's path was tested near its highest stress, and further back if it was unstable there. The test took the phonons by finite displacements (Phonopy), at the 8 wavevectors of a supercell of 24 atoms with 25 k-points, and long waves in every direction from the elastic constants under that stress. It misses instabilities at other wavevectors, and any that has healed by that strain. Wavevectors are in the conventional cell's reciprocal vectors. Gaps are those on the k-mesh. There is no spin–orbit coupling, zero-point motion or temperature.", "known_errors": "On the cases calculated so far, the main method missed its check against published measurements, most of them taken from abstracts or at second hand: the limit in tension should be at least the strength of the best whiskers, nanowires and sheets, and was 2.4 times that at the median of 31 axes. But it was over 10% below in 5, mostly fcc metals along [1 1 0], whose measurements are themselves doubtful. Over all, the order was right in 84% of the pairs whose measurements differ by over 30%. In a sample of cases, a finer k-mesh with less smearing moved most peaks by under 1%, but several metals' by up to 7%. Where a curve pauses, the mesh can also decide whether that pause counts as the first peak, and so change the value severalfold. Single points in a second code, our DFT code, on the same structures gave most peak stresses within 2%, and all over 1 GPa within 6%. Where PBEsol's peak was estimated in the same way as HSE06's, as a test, it missed that functional's own by 1% at the median, but by over 10% in a few cases.", "peak_stress_GPa": {"r2SCAN": 6.77, "PBEsol": 5.86, "RPBE": 3.17, "HSE06": 5.56}, "agreement": "The methods span 3.6 GPa, or 67% of their mean size.", "strain_at_the_peak_percent": {"r2SCAN": 15.0, "PBEsol": 15.0, "RPBE": 11.5}, "how_the_path_ends": {"r2SCAN, PBEsol and RPBE": "The stress passes through a smooth peak."}, "earlier_instability": "In r²SCAN the path becomes unstable at about 11.2% strain and 6.36 GPa, which is 94% of its highest stress, by a soft phonon at q = (1, 0, 0). Beyond that the crystal would leave this path. It may fail there, or turn into a less symmetric form that carries more, which wasn't followed.", "peak_stress_over_modulus_under_this_load_r2SCAN": 0.072, "unstrained_crystal": {"space_group": "Fm-3m (225)", "conventional_cell_to_which_the_indices_refer": {"r2SCAN": {"a_ang": 5.435}, "PBEsol": {"a_ang": 5.418}, "RPBE": {"a_ang": 5.608}}, "modulus_under_this_load_from_the_elastic_constants_r2SCAN_GPa": 93, "the_same_from_a_parabola_through_the_path's_first_three_points_r2SCAN_GPa": 92, "structure_r2SCAN": {"cell_ang": [[-1.922, -1.109, 3.138], [1.922, -1.109, 3.138], [0.0, 2.219, 3.138]], "atoms_ang": ["Ca 0.000 0.000 0.000", "F 0.000 0.000 2.353", "F 0.000 0.000 7.060"]}}, "path_r2SCAN": {"columns": ["strain_percent", "stress_GPa", "energy_meV_per_atom", "volume_change_percent", "strain_along_x_percent", "strain_along_y_percent", "the_Ca–F_bond_that_stretches_most_ang", "gap_eV"], "rows": ["0.0 | 0.0 | 0.0 | 0.0 | 0.0 | 0.0 | 2.353 | 8.04", "1.0 | 0.9 | 0.4 | 0.4 | -0.3 | -0.3 | 2.372 | 8.02", "2.5 | 2.15 | 2.3 | 0.9 | -0.8 | -0.8 | 2.4 | 7.99", "5.0 | 3.92 | 8.5 | 1.8 | -1.5 | -1.5 | 2.453 | 7.94", "7.5 | 5.2 | 17.7 | 2.8 | -2.2 | -2.2 | 2.511 | 7.9", "10.0 | 6.12 | 29.2 | 3.9 | -2.8 | -2.8 | 2.572 | 7.86", "12.5 | 6.6 | 41.7 | 5.0 | -3.4 | -3.4 | 2.636 | 7.83", "15.0 | 6.77 | 54.7 | 6.2 | -3.9 | -3.9 | 2.703 | 7.8", "17.5 | 6.67 | 67.6 | 7.5 | -4.3 | -4.3 | 2.773 | 7.77", "20.0 | 6.44 | 80.1 | 8.9 | -4.7 | -4.7 | 2.844 | 7.72"]}, "tests_of_stability_r2SCAN": {"columns": ["strain_percent", "lowest_phonon", "stiffness_of_the_softest_long_wave_GPa"], "rows": ["7.5 | 2.68 THz at q = (1, 0, 0) | 23.1", "10.0 | 1.53 THz at q = (1, 0, 0) | 16.9", "12.5 | 1.58i THz at q = (1, 0, 0) | 10.4"]}, "path_PBEsol_strain_percent_and_stress_GPa": "0.0 -0.01; 1.0 0.84; 2.5 2.0; 5.0 3.58; 7.5 4.73; 10.0 5.45; 12.5 5.81; 15.0 5.86; 17.5 5.7", "path_RPBE_strain_percent_and_stress_GPa": "0.0 0.01; 1.0 0.58; 2.5 1.35; 5.0 2.29; 7.5 2.85; 10.0 3.14; 11.5 3.17; 12.5 3.16; 13.8 3.1; 15.0 3.03", "at_the_highest_stress_r2SCAN": {"space_group": "R-3m (166)", "stresses_xx_yy_zz_yz_xz_xy_GPa_tension_positive": [0.0, 0.0, 6.77, 0.0, 0.0, 0.0], "bonds_in_the_cell_with_their_lengths_unstrained_and_here_ang": ["2 Ca–F: 2.35 to 2.70", "3 F–F: 2.72 to 2.80", "3 F–F: 2.72 to 2.79", "6 Ca–F: 2.35 to 2.32"], "structure": {"cell_ang": [[-1.847, -1.066, 3.609], [1.847, -1.066, 3.609], [0.0, 2.132, 3.609]], "atoms_ang": ["Ca 0.000 0.000 0.000", "F 0.000 0.000 2.703", "F 0.000 0.000 8.122"]}}, "gaps_there_on_HSE06's_mesh_eV": {"HSE06": 9.23, "r2SCAN": 7.85}, "run_times": ["r²SCAN relaxation of the crystal, in VASP (3 atoms): 102 s on 16 vCPUs (AMD EPYC).", "r²SCAN relaxations along the path, in VASP (3 atoms): 297 s on 16 vCPUs (AMD EPYC).", "HSE06 single point at the peak, in VASP (3 atoms): 299 s on 32 vCPUs (AMD EPYC).", "r²SCAN single point at the peak, in VASP (3 atoms): 18 s on 16 vCPUs (Intel Xeon).", "r²SCAN phonons and stiffness of the unstrained crystal, in VASP (24 atoms): 452 s on 32 vCPUs (AMD EPYC).", "r²SCAN phonons and stiffness of the strained crystal, in VASP, 3 runs (24 atoms): 438 to 510 s each on 32 vCPUs (AMD EPYC, Intel Xeon).", "PBEsol relaxation of the crystal, in VASP (3 atoms): 12 s on 16 vCPUs (AMD EPYC).", "PBEsol relaxations along the path, in VASP (3 atoms): 85 s on 16 vCPUs (AMD EPYC).", "RPBE relaxation of the crystal, in VASP (3 atoms): 18 s on 16 vCPUs (AMD EPYC).", "RPBE relaxations along the path, in VASP (3 atoms): 112 s on 16 vCPUs (AMD EPYC)."]}